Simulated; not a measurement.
{"subject": "Segregation of In to the Σ9 (114)[1-10] symmetric tilt boundary of Mo (bcc)", "series": ["Guests at the Σ9 (114)[1-10] symmetric tilt boundary of Mo (bcc), in which the guest changes", "In at the grain boundaries of Mo (bcc), in which the boundary changes", "In at the Σ9 (114)[1-10] symmetric tilt boundary of bcc metals, in which the host changes"], "method": "Plane-wave PAW r²SCAN, at a cutoff of 450 eV, with no spin–orbit coupling, zero-point energy or entropy. The periodic cell has 144 sites and one guest for every 0.84 nm² of the boundary, 8.9 Å from its images. Its size is fixed, and its second boundary, whose atoms are held, is 13.6 Å away. The learned potential PET-MAD proposed forms at the boundary from 25 starts. r²SCAN relaxed 6 of those forms, mostly the likeliest to be lowest. The perfect crystal, in a cell of 128 sites, was searched likewise. The starts had the guest both on sites and in holes, and an atom that it replaces goes to the perfect crystal. A guest beside a vacancy wasn't tried, and a large one may lie lower there. Relaxations ran to 0.015 eV/Å, looser than the program's default, on 5 k-points with a Gaussian smearing of 0.25 eV. Each energy is a single point on 24 k-points, at a smearing of 0.15 eV, with a search for lower electronic states, extrapolated to no smearing. In those the program solves a few k-points and interpolates to the rest, which isn't its default, and the search's trials take a coarser mesh. The other cells' meshes are about as dense. The other methods are such single points on r²SCAN's lowest structures, scaled to their own volume of Mo: PBEsol (300 eV, lengths × 0.9932) and RPBE (300 eV, lengths × 1.008). Neighbours are an element's atoms up to 1.25 times as far as its nearest. A segregation energy is a form's energy less that of the guest's lowest form in the perfect crystal, so a negative one means that the boundary binds it. Whether the guest would dissolve or precipitate isn't tested.", "known_errors": "In our tests on 14 cases in metals, twice the area moved the lowest segregation energy by 0.04 eV on average (6% of the mean size, and at most 0.20 eV), and the change in the work of separation by 0.05 eV on average (5% of the mean size, and at most 0.39 eV). Harder searches on other potentials found a form over 0.05 eV lower, in the bulk or at the boundary, in none of 40 random cases, and on the faces in 1 of 40.", "lab_check": "This sort missed its lab check, of segregation energies in metals. Differences between guests' enthalpies in one metal were off by 0.43 eV, or 139% of their measured size. The median of three of our higher-energy boundaries stood for a polycrystal. Ours is the lowest site's energy at 0 K, while a measurement is made hot, and averages over many sites.", "clean_boundary": {"method": "r²SCAN", "crystal": "bcc", "sigma": 9, "disorientation_deg": 38.94, "energy_J_m2": 2.092, "excess_volume_A": 0.28, "work_of_separation_J_m2": 4.62, "roomiest_hole_radius_A": 2.16, "roomiest_hole_radius_in_the_bulk_A": 1.76, "repeat_in_coincidence_cells": 1, "found_by": "A search of 4,079 trials on interatomic potentials, ranked by the learned PET-MAD, varied the grains' slide, the boundary's number of atoms and its repeat, at the crystal's composition. r²SCAN relaxed the lowest candidates, and this is the lowest of those that ended soundly, or the simplest that ties with it."}, "in_the_perfect_crystal": [{"form": "in place of Mo", "r²SCAN": {"site_without_the_guest": {"neighbours": "14 Mo at a mean 2.91 Å", "Voronoi_volume_A3": 15.6}, "guest_to_neighbours_A": {"Mo": [2.8, 2.8, 2.81, 2.81, 2.81, 2.81, 2.81, 2.81, 3.13, 3.13, 3.13, 3.13, 3.13, 3.13]}, "guest_Voronoi_volume_A3": 16.5, "largest_move_of_the_host_A": 0.08, "guest_Bader_charge_e": -0.07}}], "at_the_boundary": [{"form": "in place of Mo, 0.3 Å from the plane (the roomiest site)", "such_places_per_nm2": 4.75, "r²SCAN": {"site_without_the_guest": {"neighbours": "12 Mo at a mean 3.05 Å", "Voronoi_volume_A3": 19.3}, "guest_to_neighbours_A": {"Mo": [2.82, 2.99, 3.04, 3.08, 3.08, 3.1, 3.1, 3.1, 3.11, 3.13, 3.19, 3.31, 3.31, 3.35, 3.35]}, "guest_Voronoi_volume_A3": 20.3, "largest_move_of_the_host_A": 0.21, "guest_Bader_charge_e": 0.14, "segregation_energy_eV": -1.45}}, {"form": "in place of Mo, 1.9 Å from the plane", "such_places_per_nm2": 4.75, "r²SCAN": {"site_without_the_guest": {"neighbours": "9 Mo at a mean 2.82 Å", "Voronoi_volume_A3": 16.7}, "guest_to_neighbours_A": {"Mo": [2.65, 2.73, 2.81, 2.88, 2.88, 2.94, 3.07, 3.07, 3.19, 3.19, 3.2, 3.21, 3.3]}, "guest_Voronoi_volume_A3": 18.5, "largest_move_of_the_host_A": 0.26, "guest_Bader_charge_e": -0.09, "segregation_energy_eV": -0.5}}, {"form": "in place of Mo, 2.1 Å from the plane", "such_places_per_nm2": 4.75, "r²SCAN": {"site_without_the_guest": {"neighbours": "13 Mo at a mean 2.90 Å", "Voronoi_volume_A3": 16.2}, "guest_to_neighbours_A": {"Mo": [2.67, 2.73, 2.83, 2.88, 2.88, 2.9, 3.09, 3.09, 3.16, 3.16, 3.19, 3.19, 3.3]}, "guest_Voronoi_volume_A3": 18.5, "largest_move_of_the_host_A": 0.56, "guest_Bader_charge_e": -0.08, "segregation_energy_eV": -0.44}}, {"form": "in place of Mo, on the plane (the tightest site)", "such_places_per_nm2": 4.75, "r²SCAN": {"site_without_the_guest": {"neighbours": "11 Mo at a mean 2.78 Å", "Voronoi_volume_A3": 15.1}, "guest_to_neighbours_A": {"Mo": [2.67, 2.69, 2.73, 2.73, 2.74, 2.74, 2.8, 2.94, 2.94, 3.05, 3.05]}, "guest_Voronoi_volume_A3": 16.2, "largest_move_of_the_host_A": 0.18, "guest_Bader_charge_e": -0.39, "segregation_energy_eV": -0.24}}, {"form": "in place of Mo, 1.3 Å from the plane", "such_places_per_nm2": 4.75, "r²SCAN": {"site_without_the_guest": {"neighbours": "11 Mo at a mean 2.84 Å", "Voronoi_volume_A3": 16.3}, "guest_to_neighbours_A": {"Mo": [2.74, 2.74, 2.74, 2.74, 2.78, 2.78, 2.81, 3.06, 3.07, 3.11, 3.11]}, "guest_Voronoi_volume_A3": 17.4, "largest_move_of_the_host_A": 0.16, "guest_Bader_charge_e": -0.22, "segregation_energy_eV": -0.17}}, {"form": "in place of Mo, 1.5 Å from the plane", "such_places_per_nm2": 4.75, "r²SCAN": {"site_without_the_guest": {"neighbours": "13 Mo at a mean 2.89 Å", "Voronoi_volume_A3": 15.7}, "guest_to_neighbours_A": {"Mo": [2.73, 2.74, 2.74, 2.75, 2.78, 2.78, 2.81, 3.02, 3.06, 3.09, 3.1]}, "guest_Voronoi_volume_A3": 17.3, "largest_move_of_the_host_A": 0.51, "guest_Bader_charge_e": -0.24, "segregation_energy_eV": -0.16}}], "lowest_form": {"segregation_energy_eV": {"r²SCAN": -1.45, "PBEsol": -1.41, "RPBE": -1.44}, "agreement": "The methods agree on the sign. In r²SCAN, PBEsol and RPBE the boundary binds the guest. They span 0.04 eV, or 3% of the largest."}, "cohesion": {"method": "The cell is parted at the weakest cut that was found for the clean boundary (others may be as weak) by 13 Å of vacuum, with a dipole correction, and relaxed. The change in the work of separation is the guest's energy on the faces less that in its lowest form at the boundary (Rice and Wang's measure), so a positive one strengthens it and a negative one embrittles it. This is ideal brittle parting, with no plasticity, and it matters only as far as the guest gathers there. r²SCAN relaxed 3 of the potential's forms on the faces.", "lab_check": "This sort passed its lab check, of the sign of a guest's effect on cohesion in metals. Most of those measurements are loose, and the size of the change is unchecked.", "with_the_guest_in_its_lowest_form_on_or_just_under_either_face": {"form": "added, 1.1 Å beyond the outermost plane of a face", "r²SCAN": {"guest_to_neighbours_A": {"Mo": [2.87, 2.89, 2.89, 2.94, 3.11, 3.11, 3.29]}, "largest_move_of_the_host_A": 0.08, "guest_Bader_charge_e": -0.16, "change_in_work_function_eV": 0.17, "segregation_energy_eV": -2.81}, "change_in_work_of_separation_eV_per_guest": {"r²SCAN": -1.36, "PBEsol": -1.36, "RPBE": -1.31}, "at_this_coverage": {"r²SCAN": {"J_m2": -0.26, "percent_of_the_clean_work": -5.6}}, "agreement": "The methods agree on the sign. In r²SCAN, PBEsol and RPBE it lowers the work of separation of the boundary. They span 0.05 eV, or 4% of the largest."}, "with_the_guest_left_where_that_cut_finds_it": {"form": "in place of Mo, in the outermost plane of a face", "r²SCAN": {"site_without_the_guest": {"neighbours": "8 Mo at a mean 2.81 Å"}, "guest_off_that_site_A": 0.5, "guest_to_neighbours_A": {"Mo": [2.92, 2.96, 2.99, 2.99, 3.01, 3.18, 3.18, 3.18, 3.18, 3.52]}, "largest_move_of_the_host_A": 0.44, "guest_Bader_charge_e": -0.09, "change_in_work_function_eV": 0.02, "segregation_energy_eV": -2.51}, "change_in_work_of_separation_eV_per_guest": {"r²SCAN": -1.06, "PBEsol": -1.08, "RPBE": -1.02}, "at_this_coverage": {"r²SCAN": {"J_m2": -0.2, "percent_of_the_clean_work": -4.4}}, "agreement": "The methods agree on the sign. In r²SCAN, PBEsol and RPBE it lowers the work of this parting, which isn't the easiest. They span 0.06 eV, or 6% of the largest."}}, "structure": {"about": "The lowest form at the boundary, relaxed in r²SCAN, in Å, from the guest outwards. The boundary is normal to z.", "cell": [[8.912, 0.0, 0.0], [0.0, 9.452, 0.0], [0.0, 0.0, 27.294]], "atoms": "In 0.00 0.00 0.00; Mo 0.00 -2.82 0.00; Mo 0.00 2.64 1.41; Mo 0.00 2.72 -1.36; Mo -2.24 2.11 0.01; Mo 2.24 2.11 0.01; Mo 2.26 0.49 2.07; Mo -2.26 0.49 2.07; Mo -2.26 0.55 -2.05; Mo 2.26 0.55 -2.05; Mo 0.00 -1.50 -2.75; Mo 0.00 -1.57 2.78; Mo -2.23 -2.03 -1.35; Mo 2.23 -2.03 -1.35; Mo 2.22 -2.10 1.38; Mo -2.22 -2.10 1.38; Mo 0.00 1.11 -3.46; Mo 0.00 1.03 3.50; Mo 4.45 -0.01 0.18; Mo 0.00 -4.21 -2.07; Mo 0.00 -4.28 2.07; Mo 2.23 3.15 2.80; Mo -2.23 3.15 2.80; Mo -2.23 3.24 -2.76; Mo 2.23 3.24 -2.76; Mo -2.23 -0.95 -4.24; Mo 2.23 -0.95 -4.24; Mo -2.23 -1.04 4.28; Mo 2.23 -1.04 4.28; Mo -4.45 -2.63 0.00; Mo 2.25 4.72 0.19; Mo -2.26 4.72 0.20; Mo 4.46 2.65 1.38; Mo -4.45 2.73 -1.35; Mo -4.45 -1.50 -2.75; Mo -2.23 -3.62 -3.46; Mo 2.24 -3.62 -3.46; Mo 4.46 -1.58 2.78; Mo 2.23 -3.70 3.48; Mo -2.23 -3.70 3.48; Mo 0.00 3.69 4.29; Mo 0.00 3.77 -4.25; Mo -2.23 1.65 -4.97; Mo 2.23 1.65 -4.97; Mo -2.23 1.56 5.00; Mo 2.23 1.56 5.00; Mo 0.00 -0.45 -5.72; Mo -4.46 1.11 -3.45; Mo 4.46 1.03 3.48; Mo 0.00 -0.54 5.75; Mo 0.00 -3.07 -4.97; Mo 0.00 -3.16 4.98; Mo -4.45 -4.18 -2.03; Mo 4.45 -4.25 2.02; Mo 0.00 2.17 -6.42; Mo 0.00 2.08 6.45; Mo 4.46 3.69 4.28; Mo -4.46 3.77 -4.24; Mo -4.46 -0.45 -5.71; Mo -2.23 -2.56 -6.42; Mo 2.23 -2.56 -6.42; Mo -4.46 -0.54 5.74; Mo 2.23 -2.65 6.45; Mo -2.23 -2.65 6.45; Mo 4.46 -3.07 -4.96; Mo 4.46 -3.16 4.98; Mo -2.23 4.19 5.75; Mo 2.23 4.19 5.75; Mo -2.23 4.28 -5.72; Mo 2.23 4.28 -5.72; Mo -2.23 0.09 -7.21; Mo 2.23 0.09 -7.21; Mo -2.23 0.00 7.25; Mo 2.23 0.00 7.25; Mo -4.45 2.17 -6.42; Mo -4.46 2.08 6.45; Mo 0.00 -2.02 -7.92; Mo 0.00 -2.12 7.95; Mo 0.00 -4.64 -7.21; Mo 0.00 4.72 7.25; Mo -2.23 2.71 -7.93; Mo 2.23 2.71 -7.93; Mo -2.23 2.61 7.96; Mo 2.23 2.61 7.96; Mo 0.00 0.61 -8.69; Mo 0.00 0.51 8.71; Mo -4.45 -2.02 -7.93; Mo -4.46 -2.12 7.95; Mo -4.45 -4.64 -7.21; Mo -4.45 4.72 7.25; Mo -2.23 -1.51 -9.39; Mo 2.23 -1.51 -9.39; Mo -4.45 0.61 -8.69; Mo -4.45 0.50 8.71; Mo -2.23 -1.62 9.42; Mo 2.23 -1.62 9.42; Mo -2.23 -4.12 -8.69; Mo 2.23 -4.12 -8.69; Mo 0.00 3.21 -9.39; Mo 0.00 3.11 9.42; Mo -2.23 -4.22 8.71; Mo 2.23 -4.22 8.71; Mo -2.23 1.15 -10.18; Mo 2.23 1.15 -10.18; Mo -2.23 1.04 10.21; Mo 2.23 1.04 10.21; Mo 0.00 -3.58 -10.18; Mo 0.00 -3.68 10.21; Mo -4.45 3.21 -9.39; Mo -4.45 3.11 9.42; Mo 0.00 -0.98 -10.87; Mo 0.00 -1.08 10.92; Mo -4.45 -3.58 -10.18; Mo -2.23 3.75 -10.87; Mo 2.23 3.75 -10.88; Mo -2.23 3.65 10.92; Mo 2.23 3.65 10.92; Mo -4.45 -3.68 10.21; Mo 0.00 1.62 11.62; Mo 0.00 1.71 -11.65; Mo -4.45 -0.98 -10.87; Mo -4.45 -1.08 10.92; Mo -2.23 -3.01 -11.65; Mo 2.23 -3.01 -11.65; Mo -2.23 -3.11 11.62; Mo 2.23 -3.11 11.62; Mo -2.23 -0.45 -12.27; Mo 2.23 -0.45 -12.27; Mo -2.23 -0.56 12.30; Mo 2.23 -0.56 12.30; Mo -4.45 1.62 11.62; Mo -4.45 1.71 -11.65; Mo 0.00 4.17 12.30; Mo 0.00 4.28 -12.27; Mo 0.00 0.06 13.64; Mo 0.00 -2.57 -13.43; Mo -4.45 4.17 12.30; Mo -4.45 4.28 -12.27; Mo -2.23 2.16 -13.43; Mo 2.23 2.16 -13.43; Mo -4.45 0.06 13.64; Mo -4.45 -2.57 -13.43; Mo -2.23 -4.66 13.64; Mo 2.23 -4.66 13.64"}, "run_times": ["relaxations with the learned potential PET-MAD, which propose the guest's sites, 3 runs (128 to 144 atoms): 96 to 146 s each on 16 vCPUs (AMD EPYC, Intel Xeon).", "r²SCAN relaxation, 14 runs (128 to 144 atoms): 177 to 1,256 s each on 8 vCPUs (AMD EPYC, Intel Xeon).", "r²SCAN single point, with a search for lower electronic states, in the DFT code (128 atoms): 340 s on 16 vCPUs (AMD EPYC).", "r²SCAN single point, with a search for lower electronic states, in the DFT code, 2 runs (128 to 144 atoms): 39 to 48 s each on one H200.", "PBEsol stresses of the perfect crystal, for its lattice, in the DFT code (1 atoms): 5 s on 16 vCPUs (AMD EPYC).", "PBEsol single point, with a search for lower electronic states, in the DFT code, 3 runs (128 to 144 atoms): 144 to 545 s each on 16 vCPUs (AMD EPYC).", "RPBE stresses of the perfect crystal, for its lattice, in the DFT code (1 atoms): 4 s on 16 vCPUs (AMD EPYC).", "RPBE single point, with a search for lower electronic states, in the DFT code, 3 runs (128 to 144 atoms): 100 to 686 s each on 16 vCPUs (AMD EPYC).", "r²SCAN single point, with a search for lower electronic states, in the DFT code, 10 runs (144 to 145 atoms): 48 to 127 s each on one H100.", "PBEsol single point, with a search for lower electronic states, in the DFT code, 4 runs (144 to 145 atoms): 23 to 33 s each on one H100.", "RPBE single point, with a search for lower electronic states, in the DFT code, 3 runs (144 to 145 atoms): 23 to 38 s each on one H100.", "RPBE single point, with a search for lower electronic states, in the DFT code (144 atoms): 27 s on one H200.", "r²SCAN relaxation (144 atoms): 19 s on one H200.", "r²SCAN relaxation, 4 runs (144 to 145 atoms): 19 to 21 s each on one H100."]}